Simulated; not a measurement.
{"title": "Electromigration barriers: the divacancy in CaSi2", "crystal": {"formula": "CaSi2", "structure": "space group R-3m", "space group": "R-3m (166)", "r²SCAN conventional cell's edges in Å, and its angles": [3.869, 3.869, 30.319, 90.0, 90.0, 120.0]}, "method": "Plane-wave PAW DFT in our DFT code, in a periodic cell of 96 sites, at the perfect crystal's lattice at 0 K, with no spin–orbit coupling or zero-point energy. The learned potential PET-MAD proposed the starting structures, and gives none of the values. Structures and vibrations are r²SCAN's, without spin, with 0.25 eV of Gaussian smearing and k-points about 0.23 Å⁻¹ apart. Energies are single points on an interpolated mesh that is three times as fine, extrapolated from 0.15 eV of smearing to none, each with a search for lower electronic and magnetic states at 0.41 Å⁻¹. PBEsol and RPBE take those structures, scaled to their own volumes of the crystal. The smooth cutoff's middle is 360 eV in r²SCAN and 360 eV in the others. Each energy is corrected to zero pressure, by r²SCAN's stress and bulk modulus. The vibrations of form 2, form 3, form 4 and the saddle of hop 7 were run separately, in 24 minutes on an H100, and aren't among its listed runs.", "lab_check": "This method missed its lab check. The main method differed from the measured values of 12 energies of vacancies' formation and migration by 12% on average; 5 elements' activation energies of self-diffusion by 3% on average; 5 elements' diffusion coefficients at high temperatures by a factor of 6.9 on average (all too low); 7 tracers' activation energies in compounds by 27% on average (5 too high); and 4 tracers' diffusion coefficients in compounds by a factor of 110 on average (all too low). Those are in Al, Co, Cu, Mo, MoSi2, Ni2Si, Ni3Al, NiAl, TiAl and W, and we found no firm value for Ru, Rh or Ir. Only the compounds' tracers were outside our limits. Compounds were taken as exactly stoichiometric, though a slight excess of one element can move their energies by more than these misses.", "our_tests": "In r²SCAN, in five or six crystals of high symmetry, cells of over twice the size moved 24 single defects' formation energies by 2% on average (0.13 eV at most), and 10 vacancies' barriers by 2% (0.08 eV). One of those cells' 9 searches for an interstitial missed its lowest form, by 0.2 eV. Denser k-points moved such energies by under 1% on average, and prefactors by up to threefold. A second search, on another potential, repeated 20 of 20 defects' barriers, and VASP's single points differed on 13 by under 1% on average (0.04 eV at most). A search can still miss a lower form or route. ", "about": "As this defect travels it carries 1 Ca atom the other way and 1 Si atom the other way. A migration barrier is the highest saddle of the lowest route found on which the defect advances without end, over the lowest form that has the same atoms, which needn't lie on that route. How much it carries depends on its number too, so the activation energy adds its formation energy, with atoms taken from or given to the bulk. That is an effective energy at 300 °C, with the chemical potentials that the bulk's single defects set at the exact composition. Rates are from classical harmonic transition-state theory, with the forms in equilibrium with each other, and are poor for barriers under about 0.15 eV. All methods use r²SCAN's vibrations of all the free atoms, in which any mode under 1.0 THz counts as that, but for a saddle's unstable one. Diffusion is that of a walk on the listed hops. A hop with no prefactor of its own takes that of r²SCAN's limiting one, and a form with no vibrations of its own takes the entropy of r²SCAN's lowest. The walk's count of parallel paths can be threefold off. The temperatures stand for a working chip, an accelerated test and the hottest step in making its wiring, at zero pressure. The current's force isn't calculated here. Lengths are in Å, volumes in Å³, charges in e and moments in μB. Directions have three indices. Bader charges are rough, and are left out where the program found their basins unstable.", "search": {"about": "The potential tried hops of near atoms of either element into an empty site, and of two in a chain where one alone fell back. The defect had to stay within about 5 Å across, with at most three further misplaced atoms or empty sites. It sought no saddle over 7 eV. r²SCAN screened the likely hops by single points, and refined the lowest routes by climbing-image elastic bands.", "on the potential": {"forms": 245, "elastic bands": 1101}, "in r²SCAN": {"single points": 37, "relaxations": 9, "elastic bands": 11}}, "effective formation energy of its lowest form, eV": {"r²SCAN": 2.17, "PBEsol": 2.27, "RPBE": 1.8, "spread": "0.47 eV, or 23% of their mean size"}, "binding energy of form 1 against its parts far apart (Si vacancy and Ca vacancy), in eV, positive if bound": {"r²SCAN": -0.19, "PBEsol": -0.17, "RPBE": -0.18}, "supercell": [[0.0, -8.9353, 10.1064], [-7.7382, -4.4676, -10.1064], [7.7382, -4.4676, -10.1064]], "perfect crystal, in r²SCAN": {"Si": {"mean Bader charge": -0.68, "mean Bader volume": 25.48}, "Ca": {"mean Bader charge": 1.35, "mean Bader volume": 14.6}}, "forms, with energies over each method's lowest": [{"form": 1, "energy, eV": {"r²SCAN": 0.0, "PBEsol": 0.01, "RPBE": 0.0}, "in r²SCAN": {"parts": [{"part": "Si vacancy", "site's multiplicity and symmetry": "6, 3m", "neighbours": {"Si": "2 at 2.10, 1 at 2.14"}, "neighbours in the perfect cell": {"Si": "3 at 2.38"}, "neighbours' mean Bader charges": {"Si": -0.75}}, {"part": "Ca vacancy", "neighbours": {"Si": "2 at 2.98, 2 at 3.00, 3 at 3.11, 1 at 3.59, 2 at 3.62"}, "neighbours in the perfect cell": {"Si": "3 at 3.01, 4 at 3.10, 3 at 3.61"}, "neighbours' mean Bader charges": {"Si": -0.57}}], "the parts' distances from each other": [4.9], "structure": {"elements, in order": "Si63Ca31", "positions": [[1.9362, -5.5832, -0.4132], [1.9371, -5.5834, -9.7256], [1.9392, -14.5176, -4.5678], [-5.8183, -10.0604, -5.432], [-0.0297, -2.2318, -0.3498], [-0.0221, -11.1747, 0.4004], [-0.002, -11.1655, -4.5797], [-0.0054, -11.1641, -15.6566], [-1.9441, -7.8233, 0.4482], [-1.9392, -7.8213, -4.5966], [-1.9332, -7.8176, -15.6401], [-1.9235, -10.0661, -10.5242], [5.8011, -5.3756, -9.9586], [-1.9246, -10.0326, 5.5401], [-1.9334, -10.0588, -5.5436], [3.8552, -8.9617, -0.3488], [3.8524, -8.9523, -9.7057], [-3.8666, -4.4712, -4.58], [-3.8671, -13.4099, -5.5498], [-3.8759, -6.685, -10.5241], [4.0504, -11.2755, 0.1473], [3.8906, -11.1707, -4.5661], [-3.8739, -6.6973, -5.5439], [-5.821, -12.2025, -0.3631], [1.9316, -7.8019, 0.3915], [1.942, -7.8192, -4.5824], [1.9272, -7.8158, -15.6273], [1.9335, -10.0625, -10.5048], [-5.8073, -5.5568, -9.7127], [1.9294, -10.0422, 5.5114], [1.9434, -10.0598, -5.5111], [0.0629, -13.4609, -10.4698], [0.0127, -4.4773, 0.3916], [0.0031, -4.4608, -4.5826], [-0.0009, -13.4109, -5.5206], [-0.0011, -6.7024, -10.524], [-0.1612, -15.7305, -9.8861], [-0.0279, -6.7172, 5.5537], [0.0034, -6.6996, -5.5264], [-1.9426, -12.2823, -0.3983], [-1.9129, -12.3024, -9.7122], [5.8092, -7.8279, -4.5951], [-1.9365, -3.339, -5.5114], [-1.9415, -5.5989, -0.3984], [-1.935, -5.5827, -9.7036], [-1.946, -14.5193, -4.5883], [5.8056, -10.0478, -5.5378], [-3.8874, -8.9456, -0.4121], [-3.8638, -8.9322, -9.7176], [3.8693, -4.4673, -4.591], [3.8621, -13.4073, -5.5147], [3.9066, -6.7158, -10.4585], [-3.8557, -11.1707, 0.4115], [-3.8624, -11.1796, -4.589], [3.8789, -6.6977, -5.5351], [1.9424, -12.2469, -0.3516], [1.9391, -12.2755, -9.6947], [-5.8092, -7.807, -4.5893], [1.9427, -3.3437, -5.5352], [-0.0165, -8.9336, -0.3984], [0.0019, -8.9371, -9.7035], [-0.0053, -8.9457, -14.6948], [0.0052, -8.9353, 4.5688], [1.8725, -14.5564, -7.7447], [0.0401, -11.264, -12.5333], [0.0062, -11.1797, -7.6729], [-1.9377, -7.8204, -12.5519], [-1.931, -7.8166, -7.6798], [-2.0089, -10.059, -2.4458], [-1.9375, -10.0462, 2.4507], [-3.9305, -13.3208, -2.4264], [-3.8749, -4.4569, -7.6732], [-3.9118, -6.7624, -2.4462], [3.8721, -11.1751, -7.6556], [1.9535, -7.8208, -12.521], [1.9432, -7.8183, -7.6755], [1.9712, -10.0703, -2.405], [2.0026, -10.0933, 2.334], [0.0083, -13.3856, -2.4146], [0.0045, -4.46, -7.6758], [-0.0059, -6.7047, -2.4418], [0.0087, -6.6961, 2.4605], [-1.9317, -3.3098, -2.4056], [5.8014, -7.7391, -7.7721], [5.8659, -10.0785, -2.3353], [-1.9329, -14.5437, -7.741], [3.8986, -13.3863, -2.3304], [3.892, -4.4543, -7.751], [3.8814, -6.7287, -2.4243], [-3.8831, -11.168, -7.6727], [1.9171, -3.3262, -2.4247], [-5.8096, -7.8308, -7.6728], [0.0082, -8.8674, 7.7719], [-0.02, -8.9218, -17.8474]]}}}, {"form": 2, "energy, eV": {"r²SCAN": 0.0, "PBEsol": 0.01, "RPBE": 0.01}, "in r²SCAN": {"parts": [{"part": "Si vacancy", "site's multiplicity and symmetry": "6, 3m"}, "Ca vacancy"], "the parts' distances from each other": [3.01], "its vibrations' entropy over form 1's, with thermal expansion, in k": 0.2, "its share of these defects at 300 °C": 0.28}}, {"form": 3, "energy, eV": {"r²SCAN": 0.02, "PBEsol": 0.04, "RPBE": 0.02}, "in r²SCAN": {"parts": [{"part": "Si vacancy", "site's multiplicity and symmetry": "6, 3m"}, "Ca vacancy"], "the parts' distances from each other": [6.25], "its vibrations' entropy over form 1's, with thermal expansion, in k": 0.2, "its share of these defects at 300 °C": 0.36}}, {"form": 4, "energy, eV": {"r²SCAN": 0.03, "PBEsol": 0.0, "RPBE": 0.02}, "in r²SCAN": {"parts": [{"part": "Si vacancy", "site's multiplicity and symmetry": "6, 3m"}, "Ca vacancy"], "the parts' distances from each other": [5.29], "its vibrations' entropy over form 1's, with thermal expansion, in k": -0.1, "its share of these defects at 300 °C": 0.12}}, {"form": 5, "energy, eV": {"r²SCAN": 0.14, "PBEsol": 0.11, "RPBE": 0.13}, "in r²SCAN": {"parts": [{"part": "Si vacancy", "site's multiplicity and symmetry": "6, 3m"}, "Ca vacancy"], "the parts' distances from each other": [3.61]}}, {"form": 6, "energy, eV": {"r²SCAN": 1.27, "PBEsol": 1.31, "RPBE": 1.16}, "in r²SCAN": {"parts": ["Ca vacancy", "Ca vacancy", {"part": "Ca on Si's site", "site's multiplicity and symmetry": "6, 3m"}], "the parts' distances from each other, from an antisite's lattice site": [3.87, 3.1, 3.1], "other atoms far off any site, with that distance": [["Ca", 1.33]]}}, {"form": 7, "energy, eV": {"r²SCAN": 1.27, "PBEsol": 1.21, "RPBE": 1.16}, "in r²SCAN": {"parts": [{"part": "Si vacancy", "site's multiplicity and symmetry": "6, 3m"}, "Ca vacancy"], "the parts' distances from each other": [3.1]}}, {"form": 8, "energy, eV": {"r²SCAN": 2.04, "PBEsol": 1.82, "RPBE": 1.84}, "in r²SCAN": {"parts": [{"part": "Si vacancy", "site's multiplicity and symmetry": "6, 3m"}, "Ca vacancy"], "the parts' distances from each other": [3.1]}}, {"form": 9, "energy, eV": {"r²SCAN": 2.63, "PBEsol": 2.31, "RPBE": 2.39}, "in r²SCAN": {"parts": [{"part": "Si vacancy", "site's multiplicity and symmetry": "6, 3m"}, {"part": "Si vacancy", "site's multiplicity and symmetry": "6, 3m"}, "Si on Ca's site"], "the parts' distances from each other, from an antisite's lattice site": [4.73, 3.01, 3.1], "other atoms far off any site, with that distance": [["Si", 0.93]]}}], "hops, with energies likewise": [{"hop": 1, "from form": 2, "to form": 5, "moves": ["Si goes 1.88 Å, from Si's site to Si's site"], "saddle, eV": {"r²SCAN": 0.46, "PBEsol": 0.11, "RPBE": 0.35}, "r²SCAN Vineyard prefactor from form 1, THz": 67.0}, {"hop": 2, "from form": 2, "to form": 2, "moves": ["Ca goes 3.59 Å along about ⟨010⟩, from Ca's site to Ca's site"], "saddle, eV": {"r²SCAN": 0.48, "PBEsol": 0.53, "RPBE": 0.47}, "r²SCAN Vineyard prefactor from form 1, THz": 3.2}, {"hop": 3, "from form": 7, "to form": 6, "moves": ["Ca goes 2.2 Å, from Ca's site to off the sites"], "saddle, eV": {"r²SCAN": 1.43, "PBEsol": 1.4, "RPBE": 1.31}}, {"hop": 4, "from form": 7, "to form": 8, "moves": ["Si goes 2.52 Å, from Si's site to Si's site"], "saddle, eV": {"r²SCAN": 2.41, "PBEsol": 2.01, "RPBE": 2.21}}, {"hop": 5, "from form": 7, "to form": 8, "moves": ["Ca goes 5.54 Å, from Ca's site to Ca's site", "Si swings aside and back"], "saddle, eV": {"r²SCAN": 2.54, "PBEsol": 2.31, "RPBE": 2.29}}, {"hop": 6, "from form": 2, "to form": 9, "moves": ["Si goes 2.63 Å, from Si's site to off the sites"], "saddle, eV": {"r²SCAN": 2.67, "PBEsol": 2.36, "RPBE": 2.43}}, {"hop": 7, "from form": 6, "to form": 9, "moves": ["Si goes 3.58 Å, from Si's site to off the sites", "Ca goes 2.12 Å, from off the sites to Ca's site"], "saddle, eV": {"r²SCAN": 2.86, "PBEsol": 2.48, "RPBE": 2.53}, "r²SCAN Vineyard prefactor from form 1, THz": 4100.0}, {"hop": 8, "from form": 5, "to form": 2, "moves": ["Ca goes 4.77 Å along about ⟨001⟩, from Ca's site to Ca's site"], "saddle, eV": {"r²SCAN": 3.05, "PBEsol": 3.08, "RPBE": 2.69}, "r²SCAN Vineyard prefactor from form 1, THz": 2.2}], "directions": {"in the basal plane": {"the hops in one period of r²SCAN's route, each in some orientation and sense": [2, 1, 1], "limiting hop": {"r²SCAN": 2, "PBEsol": 2, "RPBE": 2}, "migration barrier, eV": {"r²SCAN": 0.48, "PBEsol": 0.53, "RPBE": 0.47, "spread": "0.06 eV, or 12% of their mean size"}, "activation energy, with its formation, eV": {"r²SCAN": 2.65, "PBEsol": 2.8, "RPBE": 2.27, "spread": "0.53 eV, or 21% of their mean size"}, "r²SCAN migration volume": 2.4, "rates": {"r²SCAN unstable mode, i THz": 1.0, "r²SCAN Vineyard prefactor from form 1, in the fixed cell, THz": 3.2, "prefactor with thermal expansion, as used, THz": 4.7, "prefactor in a method with another limiting hop or lowest form, from r²SCAN's vibrations of those, with thermal expansion, as used, THz": {"PBEsol": 5.1}, "log10 of the passages over one such saddle each way, per second, over the number of defects in the lowest form": {"100 °C": {"r²SCAN": 6.2, "PBEsol": 5.6, "RPBE": 6.3, "spread": 0.7}, "300 °C": {"r²SCAN": 8.4, "PBEsol": 8.1, "RPBE": 8.6, "spread": 0.5}, "400 °C": {"r²SCAN": 9.1, "PBEsol": 8.8, "RPBE": 9.2, "spread": 0.4}}}, "log10 of the defect's own diffusion coefficient at 300 °C, in cm²/s": {"r²SCAN": -7.5, "PBEsol": -7.7, "RPBE": -7.2}, "limiting saddle, in r²SCAN": {"moving atoms": [{"element": "Ca", "off the straight line": 0.45, "neighbours": {"Si": "1 at 2.90, 1 at 3.01, 2 at 3.29, 2 at 3.52, 2 at 3.67", "Ca": "1 at 3.25, 1 at 3.71"}, "Bader charge": 1.41, "Bader volume": 16.9}], "structure": {"elements, in order": "Si63Ca31", "positions": [[1.953, -5.5644, -0.4024], [1.9304, -5.5779, -9.6995], [1.9162, -14.5185, -4.5908], [-5.7784, -10.048, -5.4795], [0.0229, -2.261, -0.3455], [-0.0117, -11.1779, 0.3935], [0.0215, -11.1674, -4.5984], [0.0122, -11.1612, -15.6686], [5.7917, -12.2525, -0.3455], [-1.9481, -7.8242, 0.3935], [-1.9222, -7.8005, -4.5984], [-1.9217, -7.8119, -15.6685], [-1.9247, -10.0466, -10.5121], [5.7913, -5.5917, -9.7277], [-1.959, -10.0664, 5.5164], [-1.8958, -10.0298, -5.5474], [3.8958, -8.9295, -0.4024], [3.8728, -8.9423, -9.6995], [-3.8773, -4.4844, -4.5908], [-3.8527, -13.3831, -5.4794], [-3.8924, -6.6629, -10.4894], [3.8296, -11.1729, 0.3944], [3.8971, -11.1671, -4.5638], [-3.8755, -6.7046, -5.5516], [1.9544, -7.8069, 0.4035], [1.9444, -7.8128, -4.5727], [1.9265, -7.823, -15.6415], [1.9429, -10.06, -10.5219], [-5.8178, -5.3785, -9.9835], [1.9205, -9.9746, 5.5694], [1.9649, -10.0484, -5.5219], [0.0219, -13.4425, -10.4896], [-0.023, -4.5001, 0.3942], [0.0157, -4.4443, -4.5637], [-0.0059, -13.407, -5.5517], [-0.0026, -6.6904, -10.5219], [0.1716, -15.752, -9.9836], [0.0599, -6.7525, 5.5693], [0.0186, -6.677, -5.5218], [-2.0138, -12.2508, -0.3825], [-1.9012, -12.2744, -9.702], [5.8254, -7.8192, -4.591], [-1.9429, -3.364, -5.522], [-1.9481, -5.6115, -0.4177], [-1.9369, -5.5677, -9.7171], [-1.9342, -14.5244, -4.6104], [5.852, -10.0733, -5.4949], [-3.8782, -9.0217, -0.3824], [-3.8422, -8.9124, -9.7019], [3.8791, -4.4484, -4.5909], [3.8536, -13.4035, -5.522], [3.8533, -6.7106, -10.526], [-3.883, -11.1773, 0.531], [-3.8108, -11.1353, -4.5981], [3.8778, -6.6964, -5.5234], [1.9045, -12.2843, -0.4177], [1.9479, -12.2966, -9.7172], [-5.8074, -7.816, -4.6105], [1.9404, -3.298, -5.4948], [0.008, -8.9307, -0.3921], [0.0095, -8.9298, -9.7102], [-0.0131, -8.9428, -14.7098], [-0.0229, -8.9486, 4.5705], [1.9107, -14.5312, -7.722], [0.0408, -11.2379, -12.543], [0.0286, -11.1693, -7.6885], [-1.9738, -7.7487, -12.5429], [-1.9203, -7.7935, -7.6885], [-1.9288, -10.0488, -2.4361], [-1.93, -10.0496, 2.4154], [-5.1202, -11.8924, -1.9947], [-3.891, -4.4827, -7.722], [-3.9164, -6.8124, -2.438], [3.8856, -11.1836, -7.6655], [1.9127, -7.831, -12.5576], [1.9419, -7.8141, -7.6677], [1.9542, -10.0495, -2.4325], [1.9472, -10.0296, 2.4587], [-0.1197, -13.3885, -2.438], [-0.0043, -4.446, -7.6655], [0.0123, -6.6858, -2.4325], [0.0258, -6.7018, 2.4586], [-1.9382, -3.3795, -2.4148], [5.8134, -7.8228, -7.6764], [5.9277, -10.0852, -2.4057], [-1.8738, -14.5546, -7.7749], [3.8424, -13.3917, -2.4149], [3.87, -4.457, -7.6763], [3.8933, -6.6875, -2.4411], [-3.8612, -11.1645, -7.6612], [1.9679, -3.2263, -2.4057], [-5.8034, -7.7486, -7.7749], [-0.1757, -9.0366, 7.7312], [0.0142, -8.9271, -17.8723]]}}}, "along c": {"the hops in one period of r²SCAN's route, each in some orientation and sense": [8, 6, 7, 3, 5, 4, 3, 7, 6, 1], "limiting hop": {"r²SCAN": 8, "PBEsol": 8, "RPBE": 8}, "migration barrier, eV": {"r²SCAN": 3.05, "PBEsol": 3.08, "RPBE": 2.69, "spread": "0.39 eV, or 13% of their mean size"}, "activation energy, with its formation, eV": {"r²SCAN": 5.21, "PBEsol": 5.35, "RPBE": 4.49, "spread": "0.86 eV, or 17% of their mean size"}, "r²SCAN migration volume": 28.0, "rates": {"r²SCAN unstable mode, i THz": 3.4, "r²SCAN Vineyard prefactor from form 1, in the fixed cell, THz": 2.2, "prefactor with thermal expansion, as used, THz": 220.0, "prefactor in a method with another limiting hop or lowest form, from r²SCAN's vibrations of those, with thermal expansion, as used, THz": {"PBEsol": 240.0}, "log10 of the passages over one such saddle each way, per second, over the number of defects in the lowest form": {"100 °C": {"r²SCAN": -26.8, "PBEsol": -27.2, "RPBE": -21.9, "spread": 5.3}, "300 °C": {"r²SCAN": -12.5, "PBEsol": -12.7, "RPBE": -9.3, "spread": 3.4}, "400 °C": {"r²SCAN": -8.5, "PBEsol": -8.7, "RPBE": -5.8, "spread": 2.9}}}, "log10 of the defect's own diffusion coefficient at 300 °C, in cm²/s": {"r²SCAN": -27.1, "PBEsol": -27.3, "RPBE": -23.9}, "limiting saddle, in r²SCAN": {"moving atoms": [{"element": "Ca", "off the straight line": 0.95, "neighbours": {"Si": "2 at 2.56, 2 at 2.97, 1 at 3.06, 1 at 3.15"}}], "structure": {"elements, in order": "Si63Ca31", "positions": [[1.9382, -5.5825, -0.3945], [1.9583, -5.5709, -9.7023], [1.986, -14.4901, -4.6509], [-5.8341, -10.0697, -5.3669], [0.0003, -2.2935, -0.3692], [0.029, -11.1699, 0.4142], [-0.0114, -11.1656, -4.5766], [0.0103, -11.1327, -15.6769], [6.1073, -12.1107, -0.1391], [-2.0454, -7.8824, 0.4421], [-1.938, -7.8203, -4.5741], [-1.8981, -7.7973, -15.6935], [-1.9817, -9.9826, -10.5118], [5.8444, -5.5128, -9.7411], [-1.8971, -10.0571, 5.5794], [-1.9424, -10.0484, -5.5233], [3.8176, -8.9052, -0.3692], [3.883, -8.9098, -9.6922], [-3.8719, -4.4791, -4.5767], [-3.8324, -13.4123, -5.5705], [-3.8325, -6.7771, -10.5118], [3.9517, -11.1697, 0.3653], [3.8836, -11.1343, -4.527], [-3.8697, -6.7101, -5.5233], [-5.4765, -12.805, -0.4145], [1.8589, -7.8133, 0.4249], [1.9428, -7.8022, -4.5718], [1.9678, -7.7815, -15.6848], [1.9679, -9.9923, -10.5481], [-5.7383, -5.8842, -9.5432], [1.9763, -10.0561, 5.5071], [1.9345, -10.0451, -5.4943], [-0.286, -12.8603, -10.5209], [-0.0334, -4.5356, 0.425], [0.0181, -4.4687, -4.5718], [0.0486, -13.3924, -5.5784], [0.0222, -6.6886, -10.53], [-0.0252, -6.716, 5.6057], [-0.0014, -6.7023, -5.5192], [-1.866, -12.2871, -0.4418], [-2.1615, -12.0795, -9.5432], [5.8212, -7.7803, -4.5994], [-1.9284, -3.3544, -5.4943], [-1.9757, -5.6437, -0.3957], [-1.9202, -5.5867, -9.7226], [-1.879, -14.5138, -4.6438], [5.8044, -10.0336, -5.4922], [-3.9969, -9.009, -0.4226], [-3.864, -8.9323, -9.6647], [3.9021, -4.4486, -4.6068], [3.93, -13.3678, -5.4719], [3.9119, -6.6733, -10.5031], [-3.8255, -11.2939, 0.4226], [-3.859, -11.192, -4.5603], [3.8748, -6.6855, -5.5374], [1.9804, -12.2631, -0.3967], [1.8481, -12.1859, -9.6839], [-5.8184, -7.7981, -4.5603], [1.9511, -3.3538, -5.5375], [-0.0718, -8.9414, -0.3957], [0.0053, -8.9217, -9.7225], [0.0329, -8.8902, -14.7502], [0.0166, -8.9439, 4.6143], [1.099, -15.0023, -10.2815], [0.0501, -11.0171, -12.6344], [-0.0235, -11.1872, -7.6601], [-1.9032, -7.8002, -12.585], [-1.9374, -7.82, -7.6776], [-2.0302, -10.0614, -2.4322], [-2.0155, -10.0782, 2.473], [-3.7123, -13.4356, -2.528], [-3.8966, -4.4789, -7.6601], [-3.9249, -6.7797, -2.4322], [3.806, -11.2263, -7.6334], [1.9751, -7.7482, -12.5857], [1.9395, -7.8177, -7.663], [1.9129, -10.0311, -2.4129], [1.9712, -10.0682, 2.4112], [0.0811, -13.4028, -2.4793], [0.0031, -4.4637, -7.663], [-0.0069, -6.7055, -2.424], [-0.0675, -6.7404, 2.49], [-1.9271, -3.3801, -2.413], [5.8082, -7.7787, -7.6952], [5.8526, -9.9751, -2.3705], [-1.8581, -14.4605, -7.7737], [3.9965, -13.3294, -2.3421], [3.9267, -4.4344, -7.6992], [3.8931, -6.6839, -2.431], [-4.0029, -11.1184, -7.5799], [1.9617, -3.3388, -2.4311], [-5.8266, -7.9596, -7.5798], [0.0914, -8.9315, 7.736], [0.0896, -8.8989, -17.8801]]}}}}, "for reference, copper's vacancy, calculated alike": {"migration barrier, eV": {"r²SCAN": 0.81, "PBEsol": 0.82, "RPBE": 0.69}, "activation energy, with its formation, eV": {"r²SCAN": 1.96, "PBEsol": 2.07, "RPBE": 1.68}}, "doubts": ["Some of these results are doubtful; see the notes after them."], "notes_on_the_results": {"doubts": ["The potential's search left paths untried or unsettled that might be lower.", "The search found other magnetic states, lower by up to 0.03 eV in r²SCAN. Their energies are used, but their structures weren't relaxed again. r²SCAN tends to overstate metals' magnetism."]}, "run_times": ["r²SCAN relaxation of the crystal, and its stresses in each functional, in our DFT code (6 atoms): 189 s on 16 vCPUs (AMD EPYC).", "r²SCAN relaxation in our DFT code (96 atoms): 13 s on 16 vCPUs (AMD EPYC).", "r²SCAN single point, with a search for lower electronic states, in our DFT code (96 atoms): 115 s on 16 vCPUs (AMD EPYC).", "PBEsol single point, with a search for lower electronic states, in our DFT code (96 atoms): 64 s on 16 vCPUs (AMD EPYC).", "RPBE single point, with a search for lower electronic states, in our DFT code (96 atoms): 92 s on 16 vCPUs (AMD EPYC).", "r²SCAN vibrations in our DFT code, 4 runs (94 to 96 atoms): 14 to 344 s each on one H200.", "search for forms and paths on a learned potential (94 atoms): 6,142 s on 16 vCPUs (Intel Xeon).", "r²SCAN single points on proposed structures in our DFT code, 7 runs (94 atoms): 10 to 22 s each on one H200.", "r²SCAN relaxation in our DFT code, 9 runs (94 atoms): 7 to 11 s each on one H200.", "r²SCAN climbing-image elastic band in our DFT code, 11 runs (94 atoms): 17 to 36 s each on one H200.", "r²SCAN single point, with a search for lower electronic states, in our DFT code, 17 runs (94 atoms): 11 to 38 s each on one H200.", "PBEsol single point, with a search for lower electronic states, in our DFT code, 17 runs (94 atoms): 9 to 15 s each on one H200.", "RPBE single point, with a search for lower electronic states, in our DFT code, 17 runs (94 atoms): 9 to 25 s each on one H200.", "r²SCAN vibrations, for some of the atoms, in our DFT code, 8 runs (94 atoms): 59 to 85 s each on one H100."]}